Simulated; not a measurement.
{"title": "A surface atom desorbs with its end groups (the surface: bare In₀.₅Ga₀.₅As(110); the earlier steps: 3 × HBr on one In; what leaves with it: Br₃; the atom: In)", "sort": "a surface atom desorbs with its end groups", "series": [{"series": "A surface atom desorbs with its end groups (the earlier steps: 3 × HBr on one cation; what leaves with it: Br₃)", "what_changes": "the surface and its site", "here": "bare In₀.₅Ga₀.₅As(110); In"}, {"series": "A surface atom desorbs with its end groups (the surface: bare In₀.₅Ga₀.₅As(110); the earlier steps: 3 × HX on one In; what leaves with it: X₃; the atom: In)", "what_changes": "the halogen X", "here": "Br"}], "method": "The structures were to be converged with r²SCAN+rVV10 on a slab, in the DFT code, after any search for them with a learned potential.", "no_result": "The step wasn't searched, since the product of the earlier step *InBr + *As + HBr(g) → *InBr–Br + *As–H rearranged as it relaxed. ", "run_times": ["search for the lowest product with the learned potential PET-MAD and D3(BJ), 3 runs (62 to 64 atoms): 120 to 216 s each on 16 vCPUs (AMD EPYC).", "r²SCAN+rVV10 relaxation, with the learned potential PET-MAD choosing the steps, 6 runs (60 to 64 atoms): 41 to 203 s each on 16 vCPUs (AMD EPYC, Intel Xeon).", "r²SCAN+rVV10 single point, with a search for lower electronic states, 6 runs (60 to 64 atoms): 79 to 331 s each on 16 vCPUs (AMD EPYC, Intel Xeon).", "r²SCAN+rVV10 relaxation of a molecule in the DFT code, with the learned potential PET-MAD choosing the steps (2 atoms): 11 s on 8 vCPUs (AMD EPYC).", "r²SCAN+rVV10 single point of a molecule in the DFT code, with a search for lower electronic states (2 atoms): 13 s on 8 vCPUs (AMD EPYC)."]}